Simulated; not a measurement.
{"formula": "RaSr2As2", "space_group": "P-3m1", "property": "effective masses", "method": {"name": "r²SCAN+rVV10 without spin–orbit coupling or phonons, as the bare bands' conductivity masses, averaged over each edge's carriers at 300 K", "program": "The DFT code and BoltzTraP2 26.3.1", "known_error": "In our tests against HSE06 with spin–orbit coupling, r²SCAN's mean masses were 8% off for the electrons of 12 semiconductors and 13% off for the holes of nine, which were mostly too light."}, "notes": ["A carrier's mass is the harmonic mean over directions.", "The distance to the next band is the least at one k-point, among the states within 0.1 eV of the edge.", "Spin–orbit coupling on its heavy atoms can change the masses markedly.", "The remaining notes are on the crystal's structure and ground state.", "Nearly all the compounds of Ra from which the hull is built are copies of like elements' compounds, so a missing competing phase is likelier than usual.", "The gap in r²SCAN+rVV10 is typically 20 to 30% too narrow, by our tests."], "caution": "Some of these results are doubtful; see the notes after them.", "structure": {"cell": {"a": 5.133, "c": 8.185}, "sites": [["Ra", "1a", 0, 0, 0], ["Sr", "2d", "1/3", "2/3", 0.3555], ["As", "2d", "1/3", "2/3", 0.7503]], "relaxed_in": "r²SCAN+rVV10", "starting_structure": "a guess, made by putting other elements into another crystal's structure, with its cell estimated from like compounds, by learned potentials and a fit to DFT's volumes"}, "values": {"electron_mass_mₑ": 0.69, "electron_masses_by_direction_mₑ": {"in the ab plane": 0.72, "along c": 0.63}, "electron_density_of_states_mass_mₑ": 1.5, "effective_density_of_conduction_states_at_300_K_per_cm3": 4.6e+19, "conduction_bottom_at": "M", "distance_to_the_next_conduction_band_eV": 0.89, "hole_mass_mₑ": 1.4, "hole_masses_by_direction_mₑ": {"in the ab plane": 1.2, "along c": 2.3}, "hole_density_of_states_mass_mₑ": 4.3, "effective_density_of_valence_states_at_300_K_per_cm3": 2.3e+20, "valence_top_at": "M", "distance_to_the_next_valence_band_eV": 0.05}, "ground_state": {"method": "r²SCAN+rVV10", "program": "dft", "energy_above_hull_meV_per_atom": 0, "magnetic_order": "none"}, "notes_on_the_results": {"notes": ["HSE06 puts the conduction bottom at Γ, so the electrons' masses may differ from these."]}, "run_times": {"this_property": ["r²SCAN+rVV10 single point with band energies, 2 runs (5 atoms, 75 k-points): 19 s (bands at 40 k-points) and 19 s (bands at 31 k-points) on 4 vCPUs (Intel Xeon).", "r²SCAN+rVV10 single point with band energies, 4 runs (5 atoms, 75 k-points): from 10 s (bands at 250 k-points) to 17 s (bands at 320 k-points) on 16 vCPUs (Intel Xeon), summing to 56 s.", "BoltzTraP2, band interpolation and Boltzmann transport (5 atoms, 5 bands, 550 irreducible k-points): 20 s on 4 vCPUs (AMD EPYC).", "Together these used 19 vCPU-minutes."]}}